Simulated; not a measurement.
{"series": "Adsorption of Hf(NMe2)4 on AlN(10-10)", "what_changes": "how the surface is ended", "about": "These values are gathered from the members' own records, and the series may have further members that aren't given here. A pair of members is compared in the methods that have both. The methods disagree on it if two put it in opposite orders, each by more than any stated margin, and it's otherwise too close to tell if one is within that margin. Signs are counted likewise. A percentage is null where the mean size is within the margin. Agreement between methods doesn't show that they're right.", "quantities": [{"quantity": "adsorption energy, in eV", "methods_and_checks": ["Plane-wave PAW DFT, with one adsorbate in a periodic slab's cell. A learned potential proposed the poses, r²SCAN+rVV10 relaxed the best, and the other functionals took its lowest structure, which they relaxed again on metals and left as it was elsewhere, so another form may be lower in them. Each value is for the lowest structure found in which the adsorbate stays whole, counted from the clean slab and the free adsorbate, and is negative for binding. A member that reacted in every start, or in effect in its lowest structure, is missing. Reactions weren't searched for and no barrier was calculated, so a member with no remark on a lower product may be only metastable too. Members can also differ in their cell, as each one's coverage shows, and unlike surfaces in their slab's thickness and in how fully they're ended."], "members": [{"member": "bare AlN(10-10)", "note": "0.6 per nm²; Hf bonded to the surface's N at 2.24 Å, with 2 Hf–N bonds much stretched; its class is unchecked against measurements; its own record has a doubt", "r²SCAN+rVV10": -5.75, "rev-vdW-DF2": -5.17, "RPBE-D3": -5.2, "HSE06-D3": -6.2, "ωB97M-V": -6.18}, {"member": "AlN(10-10), with one F on each top Al and one H on each top N", "note": "1.1 per nm²; Hf bonded to the surface's F at 2.29 Å, hydrogen-bonded; its class is unchecked against measurements", "r²SCAN+rVV10": -1.06, "rev-vdW-DF2": -0.62, "RPBE-D3": -0.59, "HSE06-D3": -1.05, "ωB97M-V": -1.26}, {"member": "AlN(10-10), with one NH₂ on each top Al and one H on each top N", "note": "1.1 per nm²; Hf bonded to the surface's N at 2.64 Å, hydrogen-bonded; without the slab its periodic images attract it by 0.09 eV in r²SCAN+rVV10; its class is unchecked against measurements", "r²SCAN+rVV10": -1.09, "rev-vdW-DF2": -0.82, "RPBE-D3": -1.02, "HSE06-D3": -1.14, "ωB97M-V": -1.17}, {"member": "AlN(10-10), with one OH on each top Al and one H on each top N", "note": "1.1 per nm²; Hf bonded to the surface's O at 2.40 Å, hydrogen-bonded; counted from a metastable form of the clean slab; the search also met a lower product of a reaction, at -2.54 eV in r²SCAN+rVV10; its class is unchecked against measurements", "r²SCAN+rVV10": -1.39, "rev-vdW-DF2": -1.11, "RPBE-D3": -1.15, "HSE06-D3": -1.4, "ωB97M-V": -1.42}], "agreement": {"margin": 0.05, "all methods": {"on_each_member's_sign": {"agree": 4, "disagree": 0}, "on_each_pair's_order": {"agree": 5, "disagree": 1}}, "rev-vdW-DF2 against r²SCAN+rVV10": {"on_each_member's_sign": {"agree": 4, "disagree": 0}, "on_each_pair's_order": {"agree": 5, "disagree": 0, "too_close_to_tell": 1}, "mean_difference": 0.393, "mean_absolute_difference_as_percent_of_the_mean_size": 16.9, "mean_absolute_difference_in_changes_between_members_as_percent_of_their_mean_size": 7.6}, "RPBE-D3 against r²SCAN+rVV10": {"on_each_member's_sign": {"agree": 4, "disagree": 0}, "on_each_pair's_order": {"agree": 5, "disagree": 0, "too_close_to_tell": 1}, "mean_difference": 0.333, "mean_absolute_difference_as_percent_of_the_mean_size": 14.3, "mean_absolute_difference_in_changes_between_members_as_percent_of_their_mean_size": 11.6}, "HSE06-D3 against r²SCAN+rVV10": {"on_each_member's_sign": {"agree": 4, "disagree": 0}, "on_each_pair's_order": {"agree": 5, "disagree": 0, "too_close_to_tell": 1}, "mean_difference": -0.125, "mean_absolute_difference_as_percent_of_the_mean_size": 5.6, "mean_absolute_difference_in_changes_between_members_as_percent_of_their_mean_size": 9.9}, "ωB97M-V against r²SCAN+rVV10": {"on_each_member's_sign": {"agree": 4, "disagree": 0}, "on_each_pair's_order": {"agree": 5, "disagree": 0, "too_close_to_tell": 1}, "mean_difference": -0.185, "mean_absolute_difference_as_percent_of_the_mean_size": 8.0, "mean_absolute_difference_in_changes_between_members_as_percent_of_their_mean_size": 9.2}}}]}